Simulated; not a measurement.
{"material": "P6₃/mmc V₂AlC(0001) on Fm-3m BaSe(100)", "family": "metals on semiconductors and insulators", "design": {"substrate": "BaSe", "film": "V2AlC", "fit": 1}, "method": "One abrupt interface between two stoichiometric slabs in vacuum, at 0 K, with the film strained to the substrate. Indices are on the axes of each space group's standard setting. Each crystal was relaxed beforehand in r²SCAN+rVV10 in VASP. The learned potential PET-MAD ranked its faces and endings, and with D3 chose the arrangement, and but for magnetic metals and some other magnets set the film's thinning and inner displacements and each slab's far face, which DFT holds as they are. r²SCAN+rVV10 in our DFT code (PAW, 480 eV, dipole correction) relaxed up to 6 Å on each side of the interface, and the same atoms of each slab alone, for up to three pairs of endings. The values are those of the pair with the highest work of separation less the cost of its two cuts, which is the potential's less what the bare slabs gain in DFT. Band edges are those of the unstrained bulk crystals in HSE06, plus any spin–orbit shift from r²SCAN in VASP, lined up by the atoms' potentials in each slab's middle, and followed to the interface along any field there.", "check_against_measurements": {"summary": "The barriers were compared with published measurements on 249 pairs, whatever face was measured and with a pair's two barriers related by its measured gap, and were 0.45 eV off for electrons and 0.53 for holes (root mean square), with the largest misses on wide gaps. Their differences between two substrates under one metal beat predicting none, though for electrons only narrowly without the gaps of over 5 eV, but those between two metals on one substrate didn't: they were 0.44 eV off against 0.38, though 70% of those measured at 0.2 eV or more had the right sign. The works were compared with those of 62 pairs, mostly from liquid drops on ceramics or glass and then raised by 28% (the median by which the solid metals' calculated surface energies exceed their liquids' measured surface tensions), and were 0.76 J/m² too high on average, most of all on nitrides, SiC and diamond, and their differences were worse than predicting none (1.04 against 0.54 J/m²). The dipole is unchecked. Where two metals' barriers were calculated to differ by 0.65 eV or more, the measured difference was typically a third of that, so a ranking of metals is the calculation's, and may not hold in real contacts. The 25 electron barriers that were calculated at 0.6 eV or less, with 1.5 eV or more for holes, were 0.5 eV too low on average. About a fifth of the library was added after this comparison: most of its magnets, ordered alloys and semimetals, every crystal of over 24 atoms, and those with Pr, Nd or a noble gas. Eleven electron barriers with those metals, seven of them Cr's, were then 0.77 eV off, or 0.43 without Cr on BN, which was 2.2 eV too low. Three more were stopped unfinished.", "properties": {"electron barrier": {"bar": "missed, with an error in a change of substrate of 0.63 eV, against a bar of 0.40 and 1.31 for predicting no change", "least_change_taken_as_resolved": "0.65 eV"}, "hole barrier": {"bar": "missed, with an error in a change of substrate of 0.80 eV, against a bar of 0.40 and 1.71 for predicting no change", "least_change_taken_as_resolved": "0.8 eV"}}, "failed": {"a barrier's change between two metals on one substrate": "an error of 0.44 eV, against a bar of 0.40 and 0.38 for predicting no change", "work of separation": "an error in a change of 1.04 J/m², against a bar of 0.45 and 0.54 for predicting no change"}}, "known_limit": "Against measurements of liquid metals on crystals with a gap, this method's works of separation did worse than predicting no change. They are those of ideal, clean faces, and can be many times the measured ones, above all on diamond, SiC and nitrides. Our DFT code often warns that a k-mesh, which is shifted off Γ, lacks the crystal's symmetry. For 107 bulk crystals with that warning, the HSE06 gaps were within 0.1 eV of VASP's. Its effect on the slabs is untested.", "warnings": ["Nothing tests how far the two crystals would react in time, or whether this interface could be grown. Other faces, endings or oxygen contents can give very different values."], "caution": "Some of these results are doubtful; see the notes after them.", "substrate": {"formula": "BaSe", "space_group": "Fm-3m", "lattice_lengths_A": [6.609, 6.609, 6.609], "face": "(100)", "cells_in_the_ending": 1, "outer_planes_before_relaxing": "BaSe, BaSe at 3.3 Å", "on_the_relaxed_bare_face": "each element's outermost atom lies at a depth of 0.0 Å for Se and 0.0 Å for Ba", "hse06_gap_eV": 2.67, "r2scan_rvv10_gap_without_spin_orbit_coupling_eV": 2.31, "spin_orbit_coupling_included": true, "bare_ionisation_energy_eV": 4.77, "bare_electron_affinity_eV": 2.1}, "film": {"formula": "V2AlC", "space_group": "P6_3/mmc", "lattice_lengths_A": [2.88, 2.88, 13.097], "face": "(0001)", "cells_in_the_ending": 1, "outer_planes_before_relaxing": "V, C at 1.1 Å, V at 2.3 Å", "on_the_relaxed_bare_face": "each element's outermost atom lies at a depth of 0.0 Å for V, 1.0 Å for C and 4.3 Å for Al", "note": "The lattice lengths are the unstrained crystal's, and the bare levels the strained film's.", "bare_work_function_eV": 4.86}, "fit": "15 cells of V₂AlC(0001) on 5 of BaSe(100), with [25-70] along [01-3], in 109.2 Å² and 180 atoms; the film is strained by +2.6% and −1.2% in the plane and −0.4% along its normal", "values": {"electron_barrier_eV": 0.02, "hole_barrier_eV": 2.65, "work_of_separation_J_per_m2": 1.36, "shortest_distance_across_A": 2.53, "interface_dipole_eV": 2.74}, "standard_errors": {"electron_barrier_eV": 0.2, "hole_barrier_eV": 0.2, "interface_dipole_eV": 0.2}, "definitions": {"electron_barrier_eV": "The substrate's conduction edge less the Fermi level.", "hole_barrier_eV": "The Fermi level less the substrate's valence edge.", "work_of_separation_J_per_m2": "The energy to part the interface into two relaxed slabs, with the film still strained.", "shortest_distance_across_A": "The shortest distance between an atom of the substrate and one of the film.", "interface_dipole_eV": "How far joining raises the film's levels against the substrate's, from where a common vacuum level puts them.", "standard_errors": "Rough allowances for tied endings, a field in a slab, charge in r²SCAN's bands or a semimetal's gap on the k-mesh. They aren't statistical, and leave out the method's own error."}, "search": ["the learned potential PET-MAD, with D3's dispersion, relaxed 32 placings of 2 pairs of endings, and has a work of separation of 1.74 J/m² for this one", "BaSe ends, before relaxing and in one cell of its face, in BaSe, BaSe at 3.3 Å", "V₂AlC ends, before relaxing and in one cell of its face, in V, C at 1.1 Å, V at 2.3 Å"], "other_endings": ["in the same DFT with V₂AlC ending in Al, V at 2.1 Å, which ranks 0.83 J/m² behind: electron barrier 0.61 eV, hole barrier 2.06 eV, dipole +1.56 eV and work of separation 0.49 J/m², with a bare work function of 4.27 eV for V₂AlC and Al–Se nearest across (its joined cell's furthest atom, of Se, moved 0.36 Å)"], "bonding": "shortest distance across 2.53 Å (V–Se, the film's atom first); contacts within 1.17 times their covalent radii and 0.7 Å of both atoms' shortest: V–Se 11.9 per nm² at 2.53–2.75 Å, V–Ba 6.4 per nm² at 2.79–3.40 Å", "structure": {"cell_A": [[4.673, 9.347, 0.0], [-9.347, 4.673, 0.0], [0.0, 0.0, 44.8]], "symbols": "Ba Se Ba Se Ba Se Ba Se Ba Se Ba Se Ba Se Ba Se Ba Se Ba Se Ba Se Ba Se Ba Se Ba Se Ba Se Ba Se Ba Se Ba Se Ba Se Ba Se Ba Se Ba Se Ba Se Ba Se Ba Se Ba Se Ba Se Ba Se Ba Se Ba Se Al V C V Al V C V Al V C V Al V C V Al V C V Al V C V Al V C V Al V C V Al V C V Al V C V Al V C V Al V C V Al V C V Al V C V Al V C V Al V C V Al V C V Al V C V Al V C V Al V C V Al V C V Al V C V Al V C V Al V C V Al V C V Al V C V Al V C V Al V C V Al V C V Al V C V", "substrate_atoms": 60, "positions_from_the_learned_potential_A": [[-2.33, 7.01, 7.29], [-4.67, 4.68, 7.27], [-4.67, 4.68, 10.52], [-2.34, 7.02, 10.52], [-2.34, 7.01, 13.84], [-4.67, 4.67, 13.84], [-4.67, 4.67, 17.14], [-2.34, 7.01, 17.14], [-2.34, 7.03, 20.38], [-4.65, 4.71, 20.55], [-4.89, 4.64, 23.86], [-1.84, 7.15, 24.57], [-2.33, 11.69, 7.29], [-4.67, 9.35, 7.27], [-4.67, 9.35, 10.52], [-2.34, 11.69, 10.52], [-2.34, 11.68, 13.84], [-4.67, 9.35, 13.84], [-4.67, 9.35, 17.14], [-2.34, 11.68, 17.14], [-2.34, 11.68, 20.42], [-4.7, 9.31, 20.55], [-4.45, 9.36, 23.86], [-2.32, 11.67, 23.62], [-7.01, 7.01, 7.29], [0.0, 0.01, 7.27], [-9.34, 4.68, 10.52], [-7.01, 7.02, 10.52], [-7.01, 7.01, 13.84], [0.0, 0.0, 13.84], [0.0, 0.0, 17.14], [-7.01, 7.01, 17.14], [-7.01, 6.99, 20.38], [-0.04, 0.03, 20.42], [-4.72, 13.87, 23.62], [-7.45, 6.84, 24.55], [2.34, 7.01, 7.29], [0.0, 4.68, 7.27], [0.0, 4.68, 10.52], [2.34, 7.02, 10.52], [2.34, 7.01, 13.84], [-0.0, 4.67, 13.84], [-0.0, 4.67, 17.14], [2.34, 7.01, 17.14], [2.36, 6.98, 20.35], [-0.01, 4.68, 20.45], [-0.02, 4.62, 23.66], [2.48, 6.99, 24.52], [-2.33, 2.34, 7.29], [0.0, 9.35, 7.27], [0.0, 9.35, 10.52], [-2.34, 2.34, 10.52], [-2.34, 2.34, 13.84], [-0.0, 9.35, 13.84], [-0.0, 9.35, 17.14], [-2.34, 2.34, 17.14], [-2.36, 2.36, 20.34], [0.04, 9.31, 20.42], [0.09, 9.46, 23.62], [-2.47, 2.34, 24.54], [-2.62, 10.02, 37.53], [-4.18, 9.5, 35.34], [-3.88, 11.16, 34.22], [-2.64, 10.01, 33.1], [-4.21, 9.49, 30.95], [-2.61, 10.05, 28.77], [-3.87, 11.18, 27.63], [-4.21, 9.48, 26.72], [0.19, 9.4, 37.53], [-1.38, 8.87, 35.34], [-1.08, 10.53, 34.22], [0.17, 9.39, 33.1], [-1.41, 8.86, 30.95], [0.15, 9.41, 28.75], [-1.08, 10.54, 27.56], [-1.43, 8.81, 26.56], [2.99, 8.78, 37.53], [1.42, 8.25, 35.34], [1.73, 9.91, 34.22], [2.97, 8.77, 33.1], [1.4, 8.24, 30.95], [2.99, 8.79, 28.8], [1.73, 9.91, 27.66], [1.48, 8.21, 26.59], [-4.49, 7.84, 37.53], [-6.05, 7.32, 35.34], [-5.75, 8.98, 34.22], [-4.51, 7.83, 33.1], [-6.08, 7.3, 30.95], [-4.5, 7.83, 28.84], [-5.77, 8.98, 27.73], [-6.04, 7.31, 26.6], [-1.68, 7.22, 37.53], [-3.25, 6.69, 35.34], [-2.94, 8.35, 34.22], [-1.7, 7.21, 33.1], [-3.28, 6.68, 30.95], [-1.69, 7.22, 28.83], [-2.94, 8.34, 27.72], [-3.28, 6.7, 26.59], [1.12, 6.6, 37.53], [-0.45, 6.07, 35.34], [-0.14, 7.73, 34.22], [1.1, 6.58, 33.1], [-0.47, 6.06, 30.95], [1.08, 6.58, 28.81], [-0.14, 7.74, 27.66], [-0.5, 6.1, 26.59], [-5.42, 10.65, 37.53], [2.36, 5.45, 35.34], [2.66, 7.11, 34.22], [-5.44, 10.64, 33.1], [2.33, 5.43, 30.95], [-5.43, 10.66, 28.83], [2.66, 7.1, 27.75], [2.36, 5.48, 26.6], [-6.35, 5.66, 37.53], [-7.92, 5.13, 35.34], [-7.62, 6.8, 34.22], [-6.38, 5.65, 33.1], [-7.95, 5.12, 30.95], [-6.39, 5.63, 28.83], [-7.6, 6.8, 27.76], [-7.87, 5.21, 26.57], [-3.55, 5.04, 37.53], [-5.12, 4.51, 35.34], [-4.81, 6.17, 34.22], [-3.57, 5.03, 33.1], [-5.14, 4.5, 30.95], [-3.55, 5.02, 28.83], [-4.82, 6.18, 27.75], [-5.09, 4.53, 26.72], [-0.75, 4.41, 37.53], [-2.32, 3.89, 35.34], [-2.01, 5.55, 34.22], [-0.77, 4.4, 33.1], [-2.34, 3.88, 30.95], [-0.76, 4.4, 28.79], [-2.01, 5.55, 27.69], [-2.3, 3.86, 26.58], [-7.29, 8.46, 37.53], [0.49, 3.26, 35.34], [0.79, 4.93, 34.22], [-7.31, 8.45, 33.1], [0.46, 3.25, 30.95], [-7.32, 8.47, 28.83], [0.79, 4.93, 27.67], [0.58, 3.23, 26.6], [-5.42, 2.86, 37.53], [-2.32, 11.68, 35.34], [-6.68, 3.99, 34.22], [-5.44, 2.85, 33.1], [-2.34, 11.67, 30.95], [-5.46, 2.81, 28.76], [-6.69, 3.97, 27.63], [-2.32, 11.67, 26.4], [-2.62, 2.23, 37.53], [0.49, 11.05, 35.34], [-3.88, 3.37, 34.22], [-2.64, 2.22, 33.1], [0.46, 11.04, 30.95], [-2.63, 2.21, 28.83], [-3.85, 3.36, 27.71], [0.55, 11.1, 26.55], [0.19, 1.61, 37.53], [-1.38, 1.08, 35.34], [-1.08, 2.75, 34.22], [0.17, 1.6, 33.1], [-1.41, 1.07, 30.95], [0.15, 1.58, 28.8], [-1.05, 2.75, 27.67], [-1.41, 1.12, 26.58], [-3.55, 12.83, 37.53], [-5.12, 12.3, 35.34], [4.53, 9.29, 34.22], [-3.57, 12.82, 33.1], [-5.14, 12.29, 30.95], [-3.57, 12.81, 28.75], [4.54, 9.28, 27.61], [-5.19, 12.25, 26.56]], "relaxed_positions_A": [[-2.33, 7.01, 7.29], [-4.67, 4.68, 7.27], [-4.67, 4.68, 10.52], [-2.34, 7.02, 10.52], [-2.34, 7.01, 13.84], [-4.67, 4.67, 13.84], [-4.67, 4.67, 17.14], [-2.34, 7.01, 17.14], [-2.32, 7.04, 20.42], [-4.64, 4.72, 20.54], [-4.85, 4.66, 23.88], [-1.88, 7.16, 24.54], [-2.33, 11.69, 7.29], [-4.67, 9.35, 7.27], [-4.67, 9.35, 10.52], [-2.34, 11.69, 10.52], [-2.34, 11.68, 13.84], [-4.67, 9.35, 13.84], [-4.67, 9.35, 17.14], [-2.34, 11.68, 17.14], [-2.33, 11.68, 20.49], [-4.7, 9.3, 20.54], [-4.44, 9.33, 23.88], [-2.31, 11.67, 23.64], [-7.01, 7.01, 7.29], [0.0, 0.01, 7.27], [-9.34, 4.68, 10.52], [-7.01, 7.02, 10.52], [-7.01, 7.01, 13.84], [0.0, 0.0, 13.84], [0.0, 0.0, 17.14], [-7.01, 7.01, 17.14], [-7.01, 6.98, 20.43], [-0.04, 0.04, 20.38], [-4.7, 13.87, 23.61], [-7.4, 6.86, 24.5], [2.34, 7.01, 7.29], [0.0, 4.68, 7.27], [0.0, 4.68, 10.52], [2.34, 7.02, 10.52], [2.34, 7.01, 13.84], [0.0, 4.67, 13.84], [0.0, 4.67, 17.14], [2.34, 7.01, 17.14], [2.37, 6.99, 20.4], [0.0, 4.67, 20.41], [0.02, 4.68, 23.65], [2.5, 6.96, 24.46], [-2.33, 2.34, 7.29], [0.0, 9.35, 7.27], [0.0, 9.35, 10.52], [-2.34, 2.34, 10.52], [-2.34, 2.34, 13.84], [0.0, 9.35, 13.84], [0.0, 9.35, 17.14], [-2.34, 2.34, 17.14], [-2.36, 2.36, 20.39], [0.04, 9.32, 20.37], [0.1, 9.46, 23.6], [-2.46, 2.36, 24.49], [-2.64, 10.02, 37.51], [-4.21, 9.49, 35.32], [-3.9, 11.15, 34.2], [-2.66, 10.01, 33.08], [-4.23, 9.48, 30.93], [-2.63, 10.04, 28.75], [-3.88, 11.18, 27.61], [-4.21, 9.49, 26.66], [0.16, 9.4, 37.51], [-1.4, 8.87, 35.32], [-1.1, 10.53, 34.2], [0.14, 9.39, 33.08], [-1.43, 8.86, 30.93], [0.14, 9.4, 28.74], [-1.09, 10.54, 27.54], [-1.42, 8.82, 26.56], [2.97, 8.77, 37.51], [1.4, 8.25, 35.32], [1.7, 9.91, 34.2], [2.95, 8.76, 33.08], [1.37, 8.24, 30.93], [2.97, 8.78, 28.78], [1.73, 9.9, 27.62], [1.45, 8.2, 26.57], [-4.51, 7.84, 37.51], [-6.08, 7.31, 35.32], [-5.77, 8.97, 34.2], [-4.53, 7.83, 33.08], [-6.1, 7.3, 30.93], [-4.51, 7.83, 28.82], [-5.78, 8.98, 27.7], [-6.03, 7.31, 26.6], [-1.7, 7.22, 37.51], [-3.27, 6.69, 35.32], [-2.97, 8.35, 34.2], [-1.73, 7.21, 33.08], [-3.3, 6.68, 30.93], [-1.72, 7.21, 28.81], [-2.96, 8.34, 27.68], [-3.28, 6.69, 26.59], [1.1, 6.59, 37.51], [-0.47, 6.07, 35.32], [-0.16, 7.73, 34.2], [1.08, 6.58, 33.08], [-0.5, 6.06, 30.93], [1.07, 6.58, 28.79], [-0.16, 7.73, 27.65], [-0.48, 6.08, 26.6], [-5.44, 10.64, 37.51], [2.33, 5.44, 35.32], [2.64, 7.1, 34.2], [-5.47, 10.63, 33.08], [2.31, 5.43, 30.93], [-5.44, 10.65, 28.8], [2.65, 7.09, 27.71], [2.35, 5.47, 26.59], [-6.38, 5.66, 37.51], [-7.95, 5.13, 35.32], [-7.64, 6.79, 34.2], [-6.4, 5.65, 33.08], [-7.97, 5.12, 30.93], [-6.4, 5.63, 28.81], [-7.61, 6.8, 27.72], [-7.88, 5.2, 26.57], [-3.57, 5.04, 37.51], [-5.14, 4.51, 35.32], [-4.84, 6.17, 34.2], [-3.6, 5.02, 33.08], [-5.17, 4.5, 30.93], [-3.57, 5.02, 28.8], [-4.83, 6.18, 27.72], [-5.1, 4.54, 26.66], [-0.77, 4.41, 37.51], [-2.34, 3.89, 35.32], [-2.03, 5.55, 34.2], [-0.79, 4.4, 33.08], [-2.36, 3.87, 30.93], [-0.78, 4.39, 28.78], [-2.02, 5.55, 27.67], [-2.31, 3.88, 26.58], [-7.31, 8.46, 37.51], [0.46, 3.26, 35.32], [0.77, 4.92, 34.2], [-7.34, 8.45, 33.08], [0.44, 3.25, 30.93], [-7.33, 8.46, 28.81], [0.78, 4.93, 27.65], [0.55, 3.24, 26.59], [-5.44, 2.85, 37.51], [-2.34, 11.67, 35.32], [-6.71, 3.99, 34.2], [-5.47, 2.84, 33.08], [-2.36, 11.66, 30.93], [-5.48, 2.82, 28.75], [-6.7, 3.98, 27.61], [-2.33, 11.69, 26.39], [-2.64, 2.23, 37.51], [0.46, 11.05, 35.32], [-3.9, 3.37, 34.2], [-2.66, 2.22, 33.08], [0.44, 11.04, 30.93], [-2.65, 2.21, 28.8], [-3.87, 3.36, 27.68], [0.54, 11.09, 26.55], [0.16, 1.61, 37.51], [-1.4, 1.08, 35.32], [-1.1, 2.74, 34.2], [0.14, 1.6, 33.08], [-1.43, 1.07, 30.93], [0.14, 1.58, 28.79], [-1.07, 2.74, 27.65], [-1.4, 1.11, 26.58], [-3.57, 12.82, 37.51], [-5.14, 12.3, 35.32], [4.51, 9.29, 34.2], [-3.6, 12.81, 33.08], [-5.17, 12.29, 30.93], [-3.58, 12.82, 28.73], [4.53, 9.28, 27.59], [-5.18, 12.26, 26.55]], "largest_force_eV_per_A": 0.047}, "notes_on_the_results": {"warnings": ["The Fermi level has reached r²SCAN's own conduction band, whose carriers hold it back, so the barriers are less sure. The edges are read just behind the relaxed atoms."]}, "run_times": ["structure search with the learned potential PET-MAD and D3 (180 atoms): 122 s on 16 vCPUs (Intel Xeon).", "r²SCAN+rVV10 potentials and edges of a bulk crystal in our DFT code (2 atoms): 7 s on 16 vCPUs (Intel Xeon).", "HSE06 band edges of a bulk crystal in our DFT code (2 atoms): 6 s on 16 vCPUs (AMD EPYC).", "r²SCAN+rVV10 relaxation of a slab in our DFT code, 5 runs (60 to 180 atoms): 64 to 675 s each on 16 vCPUs (Intel Xeon).", "r²SCAN+rVV10 single point of a slab in our DFT code, 2 runs (180 atoms): 391 to 406 s each on 60 vCPUs (Intel Xeon).", "r²SCAN+rVV10 single point of a slab in our DFT code, 3 runs (60 to 120 atoms): 142 to 207 s each on 16 vCPUs (Intel Xeon)."]}